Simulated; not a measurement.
{"formula": "CaBi15Ti12O48", "space_group": "P1", "property": "magnetic ground state among collinear orders", "method": {"name": "r²SCAN", "program": "dft", "known_error": "On insulators without a U in our tests, it told rightly whether a magnet has a net moment or is an antiferromagnet in 124 of 135, missed measured ordered moments by 0.4 μB on average, and gave an order to 9 of 22 that really have none. Its competing phases and elements may have used any of our builds. Put on one zero, their energies agreed within 0.13 meV per atom in nine of ten, but about one magnetic run in fifty ended in another state."}, "notes": ["The moments are spins alone, and a site's is that within a sphere whose radius is about 0.4 of its atom's shortest bond.", "A label such as Bi2 counts that element's sites, in the structure's order.", "The values with spin–orbit coupling rest on a further run, with no atom moved and the spins started along c. All the others leave it out."], "caution": "Some of these results are doubtful; see the notes after them.", "values": {"magnetic_order": "ferromagnetic", "kind_of_order_is_decided_in_this_method": false, "net_moment_μB_per_formula_unit": 1.0, "magnetisation_T": 0.012, "site_moments_μB": {"Bi2": 0.09, "O2": 0.03, "O9": 0.15, "O18": 0.17, "O24": 0.13, "O34": 0.14, "O48": 0.07}, "with_spin_orbit": {"sizes_of_spin_moments_μB": {"O": {"from": 0.0, "to": 0.17}}, "net_spin_moment_μB_per_formula_unit": 1.0}, "without_it_on_the_same_k_points": {"sizes_of_spin_moments_μB": {"O": {"from": 0.0, "to": 0.17}}, "net_spin_moment_μB_per_formula_unit": 1.0}, "list_of_orders": [{"order": "spins opposed in none of the O9–O9 pairs at 5.43 Å, all of the O18–O9 pairs at 7.73 Å and all at 15.68 Å", "energy_meV_per_magnetic_atom": -0.1}, {"order": "spins opposed in none of the O9–O9 pairs at 5.43 Å, all of the O18–O9 pairs at 7.73 Å and none at 15.68 Å", "energy_meV_per_magnetic_atom": 0.0}, {"order": "parallel spins", "energy_meV_per_magnetic_atom": 0}]}, "structure": {"cell": {"a": 5.425, "b": 10.762, "c": 16.872, "alpha": 90.03, "beta": 80.9, "gamma": 90.23}, "sites": [["Ca", "1a", 0.0038, 0.0023, 0.0028], ["Bi", "1a", 0.1137, 0.4984, 0.7382], ["Bi", "1a", 0.125, 1.0024, 0.7324], ["Bi", "1a", 0.2386, 0.0103, 0.4483], ["Bi", "1a", 0.2385, 0.5104, 0.4466], ["Bi", "1a", 0.3193, 0.2575, 0.294], ["Bi", "1a", 0.3209, 0.7605, 0.2919], ["Bi", "1a", 0.4723, 0.2412, 0.0035], ["Bi", "1a", 0.481, 0.7456, 0.0048], ["Bi", "1a", 0.613, 0.2469, 0.7392], ["Bi", "1a", 0.622, 0.7451, 0.7367], ["Bi", "1a", 0.7356, 0.238, 0.4483], ["Bi", "1a", 0.7407, 0.7381, 0.4461], ["Bi", "1a", 0.8205, 0.4887, 0.2937], ["Bi", "1a", 0.8223, 0.9905, 0.2934], ["Bi", "1a", 0.9742, 0.5011, 0.0039], ["Ti", "1a", 0.0897, 0.7549, 0.8675], ["Ti", "1a", 0.0902, 0.2499, 0.864], ["Ti", "1a", 0.224, 0.2547, 0.6119], ["Ti", "1a", 0.2294, 0.7481, 0.6102], ["Ti", "1a", 0.4571, 0.4956, 0.1259], ["Ti", "1a", 0.4654, 0.9974, 0.1234], ["Ti", "1a", 0.5907, 0.4961, 0.8634], ["Ti", "1a", 0.5991, 0.9933, 0.8682], ["Ti", "1a", 0.7223, 0.4973, 0.6113], ["Ti", "1a", 0.7317, 0.9934, 0.6115], ["Ti", "1a", 0.9524, 0.2465, 0.1269], ["Ti", "1a", 0.9585, 0.755, 0.1229], ["O", "1a", 0.0358, 0.3988, 0.615], ["O", "1a", 0.0509, 0.9011, 0.6152], ["O", "1a", 0.0527, 0.1278, 0.3694], ["O", "1a", 0.0527, 0.628, 0.3677], ["O", "1a", 0.0514, 0.3781, 0.3686], ["O", "1a", 0.0529, 0.8784, 0.3678], ["O", "1a", 0.076, 0.7148, 0.9785], ["O", "1a", 0.0869, 0.2144, 0.9739], ["O", "1a", 0.1975, 0.7965, 0.7476], ["O", "1a", 0.1985, 0.2859, 0.7442], ["O", "1a", 0.2251, 0.8807, 0.0844], ["O", "1a", 0.2233, 0.3801, 0.0909], ["O", "1a", 0.2481, 0.1366, 0.1085], ["O", "1a", 0.263, 0.639, 0.109], ["O", "1a", 0.2854, 0.7184, 0.5055], ["O", "1a", 0.2878, 0.2156, 0.5074], ["O", "1a", 0.3491, 0.6047, 0.8423], ["O", "1a", 0.3464, 0.0973, 0.8319], ["O", "1a", 0.4128, 0.8476, 0.8766], ["O", "1a", 0.4195, 0.344, 0.8722], ["O", "1a", 0.41, 0.9723, 0.2273], ["O", "1a", 0.4106, 0.4745, 0.2296], ["O", "1a", 0.4456, 0.6084, 0.6461], ["O", "1a", 0.4462, 0.1012, 0.649], ["O", "1a", 0.5382, 0.3462, 0.6155], ["O", "1a", 0.5459, 0.8459, 0.6168], ["O", "1a", 0.5525, 0.1196, 0.3689], ["O", "1a", 0.5506, 0.3694, 0.3692], ["O", "1a", 0.554, 0.6193, 0.3679], ["O", "1a", 0.5329, 0.034, 0.9759], ["O", "1a", 0.5537, 0.8694, 0.3677], ["O", "1a", 0.5784, 0.5262, 0.9765], ["O", "1a", 0.699, 0.4627, 0.7452], ["O", "1a", 0.7198, 0.9567, 0.746], ["O", "1a", 0.7198, 0.8661, 0.0887], ["O", "1a", 0.7276, 0.3685, 0.0908], ["O", "1a", 0.7435, 0.1133, 0.109], ["O", "1a", 0.7617, 0.6094, 0.1073], ["O", "1a", 0.7832, 0.5303, 0.5067], ["O", "1a", 0.7867, 0.0299, 0.5073], ["O", "1a", 0.8435, 0.1402, 0.8428], ["O", "1a", 0.8534, 0.6425, 0.8416], ["O", "1a", 0.9062, 0.8986, 0.8851], ["O", "1a", 0.9155, 0.3966, 0.874], ["O", "1a", 0.9081, 0.2689, 0.2308], ["O", "1a", 0.9164, 0.7768, 0.2268], ["O", "1a", 0.9487, 0.6412, 0.6461], ["O", "1a", 0.9521, 0.137, 0.648]], "relaxed_in": "r²SCAN", "starting_structure": "a guess, made by putting other elements into another crystal's structure, and relaxing or resizing it with learned potentials"}, "ground_state": {"method": "r²SCAN", "program": "dft", "energy_above_hull_meV_per_atom": 9}, "notes_on_the_results": {"notes": ["By their coarse meshes of k-points, the list's energies can be several meV off.", "The magnetic order is undecided, since the lowest states are too close to rank with confidence. One of them has opposed spins and no net moment, and the values are for another.", "This is the lowest state found from 17 collinear starts. The list's distances and energies, per magnetic atom, are from rougher runs with fewer k-points, on the structure relaxed from parallel spins. With the full k-points, and relaxed only where that promised a gain, the best other state lies within 0.1 meV per magnetic atom of it. The gap depends on the order: in r²SCAN and on the same k-points, another state, with opposed spins and no net moment, has a gap that is 0.05 eV wider. The list leaves out further states, from 0.0 up. The atoms that count as magnetic here are 7% of the Bi and 1/12 of the O.", "The ground state's band edges weren't searched for again with spin–orbit coupling, so its gap with that may be too wide.", "In r²SCAN, a gap as narrow as this crystal's is often half the real one, or less."]}}